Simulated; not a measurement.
{"series": "Adsorption of TiCl4 on α-Al₂O₃(0001), beyond DFT", "what_changes": "how the surface is ended", "about": "These values are gathered from the members' own records, and the series may have further members that aren't given here. A pair of members is compared in the methods that have both. The methods disagree on it if two put it in opposite orders, each by more than any stated margin, and it's otherwise too close to tell if one is within that margin. Signs are counted likewise. A percentage is null where the mean size is within the margin. Agreement between methods doesn't show that they're right.", "quantities": [{"quantity": "adsorption energy, in eV", "methods_and_checks": ["Plane-wave PAW DFT, with one adsorbate in a periodic slab's cell. A learned potential proposed the poses, r²SCAN+rVV10 relaxed the best, and the other functionals took its lowest structure, which they relaxed again on metals and left as it was elsewhere, so another form may be lower in them. Each value is for the lowest structure found in which the adsorbate stays whole, counted from the clean slab and the free adsorbate, and is negative for binding. A member that reacted in every start, or in effect in its lowest structure, is missing. Reactions weren't searched for and no barrier was calculated, so a member with no remark on a lower product may be only metastable too. Members can also differ in their cell, as each one's coverage shows, and unlike surfaces in their slab's thickness and in how fully they're ended. The methods beyond DFT are single points on r²SCAN+rVV10's structures. The RPA takes the whole slab and PBEsol's orbitals, and rSE adds renormalised single excitations. A CCSD(T)-corrected value is RPA+rSE's on the slab, or failing that r²SCAN+rVV10's, plus CCSD(T)'s difference from it on a capped cluster."], "members": [{"member": "bare α-Al₂O₃(0001)", "note": "0.7 per nm²; Ti bonded to the surface's O at 1.96 Å, with 2 Ti–Cl bonds much stretched; in r²SCAN+rVV10 its class is unchecked against measurements; its own record has a doubt; in RPA+rSE its class is unchecked against measurements", "RPA+rSE": -3.74, "RPA": -3.08, "r²SCAN+rVV10": -3.48, "rev-vdW-DF2": -3.15, "RPBE-D3": -3.04, "HSE06-D3": -3.72, "ωB97M-V": -3.47}, {"member": "fluorinated α-Al₂O₃(0001), with 15.3 bridging F per nm²", "note": "0.7 per nm²; no bond to the surface; in r²SCAN+rVV10 its class is unchecked against measurements; in RPA+rSE its class is unchecked against measurements", "RPA+rSE": -0.3, "RPA": -0.24, "r²SCAN+rVV10": -0.34, "rev-vdW-DF2": -0.29, "RPBE-D3": -0.37, "HSE06-D3": -0.51, "ωB97M-V": -0.37}, {"member": "hydroxylated α-Al₂O₃(0001), with 15.3 bridging OH per nm²", "note": "0.7 per nm²; Ti bonded to the surface's O at 2.11 Å, hydrogen-bonded; in r²SCAN+rVV10 its class is unchecked against measurements; in RPA+rSE its class is unchecked against measurements", "RPA+rSE": -1.71, "RPA": -1.01, "r²SCAN+rVV10": -1.43, "rev-vdW-DF2": -1.22, "RPBE-D3": -1.16, "HSE06-D3": -1.68, "ωB97M-V": -1.47}], "agreement": {"margin": 0.05, "all methods": {"on_each_member's_sign": {"agree": 3, "disagree": 0}, "on_each_pair's_order": {"agree": 3, "disagree": 0}}, "RPA against RPA+rSE": {"on_each_member's_sign": {"agree": 3, "disagree": 0}, "on_each_pair's_order": {"agree": 3, "disagree": 0}, "mean_difference": 0.473, "mean_absolute_difference_as_percent_of_the_mean_size": 24.7, "mean_absolute_difference_in_changes_between_members_as_percent_of_their_mean_size": 18.6}, "r²SCAN+rVV10 against RPA+rSE": {"on_each_member's_sign": {"agree": 3, "disagree": 0}, "on_each_pair's_order": {"agree": 3, "disagree": 0}, "mean_difference": 0.167, "mean_absolute_difference_as_percent_of_the_mean_size": 10.1, "mean_absolute_difference_in_changes_between_members_as_percent_of_their_mean_size": 9.3}, "rev-vdW-DF2 against RPA+rSE": {"on_each_member's_sign": {"agree": 3, "disagree": 0}, "on_each_pair's_order": {"agree": 3, "disagree": 0}, "mean_difference": 0.363, "mean_absolute_difference_as_percent_of_the_mean_size": 19.0, "mean_absolute_difference_in_changes_between_members_as_percent_of_their_mean_size": 16.9}, "RPBE-D3 against RPA+rSE": {"on_each_member's_sign": {"agree": 3, "disagree": 0}, "on_each_pair's_order": {"agree": 3, "disagree": 0}, "mean_difference": 0.393, "mean_absolute_difference_as_percent_of_the_mean_size": 23.0, "mean_absolute_difference_in_changes_between_members_as_percent_of_their_mean_size": 22.4}, "HSE06-D3 against RPA+rSE": {"on_each_member's_sign": {"agree": 3, "disagree": 0}, "on_each_pair's_order": {"agree": 3, "disagree": 0}, "mean_difference": -0.0533, "mean_absolute_difference_as_percent_of_the_mean_size": 4.5, "mean_absolute_difference_in_changes_between_members_as_percent_of_their_mean_size": 7.0}, "ωB97M-V against RPA+rSE": {"on_each_member's_sign": {"agree": 3, "disagree": 0}, "on_each_pair's_order": {"agree": 3, "disagree": 0}, "mean_difference": 0.147, "mean_absolute_difference_as_percent_of_the_mean_size": 10.1, "mean_absolute_difference_in_changes_between_members_as_percent_of_their_mean_size": 9.9}}}]}